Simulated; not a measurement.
{"material": "P6₃/mmc Hf(10-11) on C2/m Ga₄GeO₈(001)", "family": "metals on semiconductors and insulators", "design": {"substrate": "Ga4GeO8", "film": "Hf", "fit": 1}, "method": "One abrupt interface between two stoichiometric slabs in vacuum, at 0 K, with the film strained to the substrate. Each crystal was relaxed beforehand in r²SCAN+rVV10 in VASP. The learned potential PET-MAD ranked its faces and endings, and with D3 chose the arrangement, and but for a ferromagnet set the film's thinning and inner displacements and each slab's far face, which DFT holds as they are. r²SCAN+rVV10 in our DFT code (PAW, 480 eV, dipole correction) relaxed up to 6 Å on each side of the interface, and the same atoms of each slab alone, for up to three pairs of endings. The values are those of the pair with the highest work of separation less what its two cuts cost in the potential. Band edges are those of the unstrained bulk crystals in HSE06, plus any spin–orbit shift from r²SCAN in VASP, lined up by the atoms' potentials in each slab's middle, and followed to the interface along any field there.", "check_against_measurements": {"summary": "The barriers were compared with published measurements on 249 pairs, whatever face was measured and with a pair's two barriers related by its measured gap, and were 0.45 eV off for electrons and 0.53 for holes (root mean square), with the largest misses on wide gaps. Their differences between two substrates under one metal beat predicting none, though for electrons only narrowly without the gaps of over 5 eV, but those between two metals on one substrate didn't: they were 0.44 eV off against 0.38, though 70% of those measured at 0.2 eV or more had the right sign. The works were compared with those of 62 pairs, mostly from liquid drops on ceramics or glass and then raised by 28% (the median by which the solid metals' calculated surface energies exceed their liquids' measured surface tensions), and were 0.76 J/m² too high on average, most of all on nitrides, SiC and diamond, and their differences were worse than predicting none (1.04 against 0.54 J/m²). The dipole is unchecked. Where two metals' barriers were calculated to differ by 0.65 eV or more, the measured difference was typically a third of that, so a ranking of metals is the calculation's, and may not hold in real contacts. The 25 electron barriers that were calculated at 0.6 eV or less, with 1.5 eV or more for holes, were 0.5 eV too low on average. About a fifth of the library was added after this comparison: most of its magnets, ordered alloys and semimetals, every crystal of over 24 atoms, and those with Pr, Nd or a noble gas. Eleven electron barriers with those metals, seven of them Cr's, were then 0.77 eV off, or 0.43 without Cr on BN, which was 2.2 eV too low. Three more were stopped unfinished.", "properties": {"electron barrier": {"bar": "missed, with an error in a change of substrate of 0.63 eV, against a bar of 0.40 and 1.31 for predicting no change", "least_change_taken_as_resolved": "0.65 eV"}, "hole barrier": {"bar": "missed, with an error in a change of substrate of 0.80 eV, against a bar of 0.40 and 1.71 for predicting no change", "least_change_taken_as_resolved": "0.8 eV"}}, "failed": {"a barrier's change between two metals on one substrate": "an error of 0.44 eV, against a bar of 0.40 and 0.38 for predicting no change", "work of separation": "an error in a change of 1.04 J/m², against a bar of 0.45 and 0.54 for predicting no change"}}, "warnings": ["Nothing tests whether the two crystals would react, or whether this interface could be grown. Other faces, endings or oxygen contents can give very different values."], "caution": "Some of these results are doubtful; see the notes after them.", "substrate": {"formula": "Ga4GeO8", "space_group": "C2/m", "lattice_lengths_A": [12.183, 3.007, 9.402], "face": "(001)", "cells_in_the_ending": 1, "outer_planes_before_relaxing": "O, Ga at 0.8 Å, GaO at 1.3 Å, O at 1.9 Å", "hse06_gap_eV": 4.25, "spin_orbit_coupling_included": true, "bare_ionisation_energy_eV": 9.16, "bare_electron_affinity_eV": 4.91}, "film": {"formula": "Hf", "space_group": "P6_3/mmc", "lattice_lengths_A": [3.183, 3.183, 5.022], "face": "(10-11)", "cells_in_the_ending": 1, "outer_planes_before_relaxing": "Hf, Hf at 0.4 Å, Hf at 2.4 Å, Hf at 2.8 Å", "bare_work_function_eV": 4.03}, "fit": "2 cells of Hf(10-11) on 2 of Ga₄GeO₈(001), with [11-2-3] along [010], in 36.6 Å² and 98 atoms; the film is strained by +2.3% and −1.8% in the plane and −0.2% along its normal", "values": {"electron_barrier_eV": 0.37, "hole_barrier_eV": 3.88, "work_of_separation_J_per_m2": 4.08, "shortest_distance_across_A": 2.05, "interface_dipole_eV": -1.25}, "standard_errors": {"electron_barrier_eV": 0.2, "hole_barrier_eV": 0.2}, "definitions": {"electron_barrier_eV": "The substrate's conduction edge less the Fermi level.", "hole_barrier_eV": "The Fermi level less the substrate's valence edge.", "work_of_separation_J_per_m2": "The energy to part the interface into two relaxed slabs, with the film still strained.", "shortest_distance_across_A": "The shortest distance between an atom of the substrate and one of the film.", "interface_dipole_eV": "How far joining raises the film's levels against the substrate's, from where a common vacuum level puts them.", "standard_errors": "Rough allowances for tied endings, a field in a slab or charge in r²SCAN's bands. They aren't statistical, and leave out the method's own error."}, "search": ["the learned potential PET-MAD, with D3's dispersion, relaxed 32 placings, and has a work of separation of 4.03 J/m² for this one", "Ga₄GeO₈ ends, before relaxing and in one cell of its face, in O, Ga at 0.8 Å, GaO at 1.3 Å, O at 1.9 Å", "Hf ends, before relaxing and in one cell of its face, in Hf, Hf at 0.4 Å, Hf at 2.4 Å, Hf at 2.8 Å"], "other_endings": [], "bonding": "shortest distance across 2.05 Å (Hf–O, the film's atom first); contacts within 1.17 times their covalent radii and 0.7 Å of both atoms' shortest: Hf–O 13.6 per nm² at 2.05–2.22 Å, Hf–Ga 8.2 per nm² at 2.84–3.13 Å", "structure": {"cell_A": [[-6.014, 0.0, 0.0], [1.504, -6.091, 0.0], [0.0, 0.0, 48.0]], "symbols": "O Ga O Ga O O Ge O O Ga O Ga O O Ga O Ga O O Ge O O Ga O Ga O O Ga O Ga O O Ge O O Ga O Ga O O Ga O Ga O O Ge O O Ga O Ga O O Ga O Ga O O Ge O O Ga O Ga O O Ga O Ga O O Ge O O Ga O Ga O Hf Hf Hf Hf Hf Hf Hf Hf Hf Hf Hf Hf Hf Hf Hf Hf Hf Hf Hf Hf", "substrate_atoms": 78, "positions_from_the_learned_potential_A": [[0.0, -4.79, 7.12], [0.0, -3.31, 8.14], [0.0, -1.39, 7.82], [-4.51, -0.25, 8.03], [-4.51, -3.44, 9.21], [-0.0, -5.7, 9.88], [-4.51, -4.7, 10.63], [-0.0, -3.65, 11.23], [-4.51, -5.51, 12.29], [0.0, -2.74, 12.79], [-4.51, -1.73, 12.97], [0.0, -5.92, 13.4], [-0.0, -4.01, 14.18], [0.0, -0.05, 14.76], [-4.51, -4.22, 15.54], [-4.51, -2.33, 15.97], [-0.0, -1.31, 16.15], [-0.0, -4.64, 16.65], [0.0, -0.44, 17.77], [0.0, -5.41, 18.31], [-4.51, -4.29, 18.85], [-4.51, -0.09, 19.97], [-4.51, -3.42, 20.48], [0.0, -2.41, 20.66], [0.0, -0.51, 21.09], [-4.51, -4.69, 21.87], [-4.51, -0.73, 22.45], [0.0, -4.9, 23.22], [0.0, -3.01, 23.66], [-4.51, -1.99, 23.83], [-4.51, -5.36, 24.33], [-4.51, -1.15, 25.52], [-3.01, -0.0, 25.98], [-0.01, -4.97, 26.45], [0.01, -0.5, 27.81], [-0.07, -3.97, 27.96], [-4.6, -2.92, 27.86], [-4.5, -1.22, 28.76], [-0.18, -4.78, 29.63], [-3.0, -4.79, 7.12], [-3.01, -3.31, 8.14], [-3.01, -1.39, 7.82], [-1.5, -0.25, 8.03], [-1.5, -3.44, 9.21], [-3.01, -5.7, 9.88], [-1.5, -4.7, 10.63], [-3.01, -3.65, 11.23], [-1.5, -5.51, 12.29], [-3.01, -2.74, 12.79], [-1.5, -1.73, 12.97], [-3.01, -5.92, 13.4], [-3.01, -4.01, 14.18], [-3.01, -0.05, 14.76], [-1.5, -4.22, 15.54], [-1.5, -2.33, 15.97], [-3.01, -1.31, 16.15], [-3.01, -4.64, 16.65], [-3.01, -0.44, 17.77], [-3.01, -5.41, 18.31], [-1.5, -4.29, 18.85], [-1.5, -0.09, 19.97], [-1.5, -3.42, 20.48], [-3.01, -2.41, 20.66], [-3.01, -0.51, 21.09], [-1.5, -4.69, 21.87], [-1.5, -0.73, 22.45], [-3.01, -4.9, 23.22], [-3.01, -3.01, 23.66], [-1.5, -1.99, 23.83], [-1.51, -5.37, 24.33], [-1.5, -1.16, 25.51], [1.5, -6.09, 25.98], [-3.02, -4.96, 26.49], [-3.0, -0.56, 27.79], [-3.07, -3.88, 27.94], [-1.54, -2.92, 27.83], [-1.45, -1.22, 28.79], [-3.14, -4.2, 29.85], [-0.51, -0.18, 40.88], [-3.6, -1.04, 40.55], [-1.42, -2.04, 38.64], [-4.45, -2.89, 38.19], [-3.1, -0.88, 36.16], [-0.11, -1.71, 35.78], [-4.1, -2.77, 33.74], [-1.76, -0.5, 33.35], [0.22, -1.58, 31.38], [-2.77, -2.4, 31.1], [0.24, -3.23, 40.88], [-2.85, -4.09, 40.55], [-0.67, -5.09, 38.64], [-3.7, -5.93, 38.19], [-2.35, -3.93, 36.16], [0.64, -4.76, 35.78], [-3.25, -5.8, 33.63], [-1.09, -3.62, 33.31], [1.13, -4.6, 31.2], [-1.78, -5.46, 30.88]], "relaxed_positions_A": [[0.0, -4.79, 7.12], [0.0, -3.31, 8.14], [0.0, -1.39, 7.82], [-4.51, -0.25, 8.03], [-4.51, -3.44, 9.21], [-0.0, -5.7, 9.88], [-4.51, -4.7, 10.63], [-0.0, -3.65, 11.23], [-4.51, -5.51, 12.29], [0.0, -2.74, 12.79], [-4.51, -1.73, 12.97], [0.0, -5.92, 13.4], [0.0, -4.01, 14.18], [0.0, -0.05, 14.76], [-4.51, -4.22, 15.54], [-4.51, -2.33, 15.97], [0.0, -1.31, 16.15], [0.0, -4.64, 16.65], [0.0, -0.44, 17.77], [0.0, -5.41, 18.31], [-4.51, -4.29, 18.85], [-4.51, -0.09, 19.97], [-4.51, -3.42, 20.48], [0.0, -2.41, 20.66], [0.0, -0.51, 21.09], [-4.51, -4.69, 21.87], [-4.51, -0.73, 22.45], [0.0, -4.9, 23.22], [0.0, -3.01, 23.66], [-4.51, -1.99, 23.83], [-4.51, -5.35, 24.31], [-4.51, -1.13, 25.48], [-3.0, 0.01, 25.99], [-0.0, -4.96, 26.42], [0.02, -0.5, 27.78], [-0.06, -3.92, 27.91], [-4.59, -2.89, 27.79], [-4.51, -1.22, 28.77], [-0.15, -4.83, 29.53], [-3.0, -4.79, 7.12], [-3.01, -3.31, 8.14], [-3.01, -1.39, 7.82], [-1.5, -0.25, 8.03], [-1.5, -3.44, 9.21], [-3.01, -5.7, 9.88], [-1.5, -4.7, 10.63], [-3.01, -3.65, 11.23], [-1.5, -5.51, 12.29], [-3.01, -2.74, 12.79], [-1.5, -1.73, 12.97], [-3.01, -5.92, 13.4], [-3.01, -4.01, 14.18], [-3.01, -0.05, 14.76], [-1.5, -4.22, 15.54], [-1.5, -2.33, 15.97], [-3.01, -1.31, 16.15], [-3.01, -4.64, 16.65], [-3.01, -0.44, 17.77], [-3.01, -5.41, 18.31], [-1.5, -4.29, 18.85], [-1.5, -0.09, 19.97], [-1.5, -3.42, 20.48], [-3.01, -2.41, 20.66], [-3.01, -0.51, 21.09], [-1.5, -4.69, 21.87], [-1.5, -0.73, 22.45], [-3.01, -4.9, 23.22], [-3.01, -3.01, 23.66], [-1.5, -1.99, 23.83], [-1.51, -5.35, 24.31], [-1.5, -1.14, 25.48], [1.5, -6.08, 25.99], [-3.01, -4.95, 26.47], [-3.0, -0.55, 27.76], [-3.05, -3.82, 27.89], [-1.53, -2.88, 27.75], [-1.45, -1.18, 28.79], [-3.11, -4.1, 29.8], [-0.55, -0.1, 40.82], [-3.63, -0.96, 40.49], [-1.45, -1.96, 38.58], [-4.48, -2.81, 38.13], [-3.13, -0.8, 36.1], [-0.14, -1.63, 35.72], [-4.09, -2.69, 33.71], [-1.8, -0.43, 33.31], [0.25, -1.5, 31.4], [-2.71, -2.32, 31.06], [0.21, -3.15, 40.82], [-2.88, -4.01, 40.49], [-0.7, -5.0, 38.58], [-3.73, -5.85, 38.13], [-2.38, -3.85, 36.1], [0.61, -4.68, 35.72], [-3.28, -5.7, 33.6], [-1.09, -3.56, 33.28], [1.14, -4.5, 31.09], [-1.77, -5.37, 30.86]], "largest_force_eV_per_A": 0.028}, "notes_on_the_results": {"known_limit": "The crystals have begun to react or mix, which the values include, where atoms have lost at least half of their shortest bonds to their own crystal and are bonded to the other: 2 O of Ga₄GeO₈ (from Ga to Hf). Against measurements of liquid metals on crystals with a gap, this method's works of separation did worse than predicting no change. They are those of ideal, clean faces, and can be many times the measured ones, above all on diamond, SiC and nitrides. Our DFT code often warns that a k-mesh, which is shifted off Γ, lacks the crystal's symmetry. For 107 bulk crystals with that warning, the HSE06 gaps were within 0.1 eV of VASP's. Its effect on the slabs is untested.", "warnings": ["The Fermi level has reached r²SCAN's own conduction band, whose carriers hold it back, so the barriers are less sure. The edges are read just behind the relaxed atoms.", "The interface has rearranged, moving an atom of O in Ga₄GeO₈ by 1.3 Å. The work includes that, and another search could end elsewhere."]}, "run_times": ["structure search with the learned potential PET-MAD and D3 (98 atoms): 218 s on 16 vCPUs (AMD EPYC).", "r²SCAN+rVV10 potentials and edges of a bulk crystal in our DFT code (13 atoms): 10 s on 16 vCPUs (Intel Xeon).", "HSE06 band edges of a bulk crystal in our DFT code (13 atoms): 13 s on 16 vCPUs (Intel Xeon).", "r²SCAN+rVV10 relaxation of a slab in our DFT code, 3 runs (20 to 98 atoms): 48 to 535 s each on 16 vCPUs (AMD EPYC).", "r²SCAN+rVV10 single point of a slab in our DFT code, 3 runs (20 to 98 atoms): 45 to 273 s each on 16 vCPUs (AMD EPYC, Intel Xeon)."]}